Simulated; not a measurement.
{"formula": "Y2NiRh2Si3", "space_group": "Amm2", "property": "plasma frequency and Fermi velocity", "method": {"name": "r²SCAN", "program": "The DFT code and BoltzTraP2 26.3.1", "known_error": "In our tests on 28 metals, its plasma frequencies missed the measured ones by 13% in the median and were mostly too high, most of all in the magnets Fe and FeSn, at 1.7 and 2.6 times the measured."}, "notes": ["BoltzTraP2 interpolated the bands from 292 irreducible k-points. The sums over the Fermi surface are at 300 K, without spin–orbit coupling. The plasma frequency is Drude's, unscreened. All electrons are taken to have one mean free path λ, which isn't calculated. Correlations that make electrons heavier are left out."], "values": {"plasma_frequency_eV": 4.01, "rms_fermi_velocity_1e5_m_per_s": 5.17, "resistivity_times_mean_free_path_1e-16_ohm_m2": 16.6, "lowest_plasma_frequency_eV": 3.42, "highest_plasma_frequency_eV": 4.73, "resistivity_times_mean_free_path_along_best_axis_1e-16_ohm_m2": 14.1, "resistivity_times_mean_free_path_along_worst_axis_1e-16_ohm_m2": 19.8}, "structure": {"cell": {"a": 4.034, "b": 4.034, "c": 16.609}, "sites": [["Y", "2a", 0, 0, 0], ["Y", "2b", 0.5, 0, 0.2003], ["Ni", "2a", 0, 0, 0.6337], ["Rh", "2a", 0, 0, 0.3491], ["Rh", "2b", 0.5, 0, 0.8495], ["Si", "2a", 0, 0, 0.7699], ["Si", "2b", 0.5, 0, 0.4251], ["Si", "2b", 0.5, 0, 0.5701]], "relaxed_in": "r²SCAN", "starting_structure": "a guess, made by putting other elements into another crystal's structure, and relaxing or resizing it with learned potentials"}, "ground_state": {"method": "r²SCAN", "program": "dft", "energy_above_hull_meV_per_atom": 0, "magnetic_order": "none"}, "notes_on_the_results": {"notes": ["The plasma frequency is 4.73 eV along c, 3.76 along a and 3.42 along b, with a root mean square of 4.01. On their own k-mesh, these sums have 0.39 states per eV and atom at the Fermi level.", "The resistivity times λ is 14.1 × 10⁻¹⁶ Ω m² along c, 17.0 along a and 19.8 along b, with a harmonic mean of 16.6."]}, "run_times": {"this_property": ["r²SCAN single point with band energies (8 atoms, 320 k-points, bands at 112 k-points): 29 s on 4 vCPUs (AMD EPYC).", "r²SCAN single point with band energies, 2 runs (8 atoms, 320 k-points): 13 s (bands at 292 k-points) and 18 s (bands at 320 k-points) on 16 vCPUs (AMD EPYC).", "BoltzTraP2, band interpolation and Boltzmann transport, 2 runs (8 atoms): 2 s (5 bands, 112 irreducible k-points) and 4 s (6 bands, 292 irreducible k-points) on 4 vCPUs (AMD EPYC).", "Together these used 11 vCPU-minutes."]}}